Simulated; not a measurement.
{"property": "local vibrational modes of a defect", "host": "wurtzite AlN", "formula": "AlN", "defect": "O on a site of N paired with Si on a site of Al", "symbol": "O_N–Si_Al", "charge": "0", "space_group_of_the_host": "P6_3mc", "series": ["Local modes of Si on a site of Al paired with another defect, in wurtzite AlN", "Local modes of O_N–Si_Al in wurtzite AlN, by charge", "Local modes of O_N–Si_Al(0) across hosts"], "method": "Every value is calculated by DFT, and not measured, in the plane-wave PAW program VASP 6.6.1, and is in the meta-GGA r²SCAN unless it's under another method's name. The cell has 72 sites, on the lattice of r²SCAN in our DFT code, with one mean-value k-point, a cutoff of 500 eV and the PAW files Al, N_GW_new, O_GW_new and Si. Each run began with a rough one in PBEsol. The form and spin that it starts from were the lowest at this charge in HSE06, in a search of many sites, shapes and spins in our DFT code, on an earlier build, in which this charge is stable for some Fermi levels. That leaves out states whose carrier spreads into the host's bands. Such a search misses a lower form in about 4% of cases. r²SCAN relaxed that start, and moved each light atom (O#1 and Si#2) by ±0.02 Å along three axes. The other force constants began as the perfect supercell's in r²SCAN, with guessed springs for new bonds. Those that a local mode needs were then calculated, by further moves along it, until at least 95% of it lay along calculated moves. That analysis is by our own code. To compare methods, the screened hybrid HSE06 and the GGAs PBEsol and RPBE were each set to relax the defect in that cell, and to move it there along the highest of those modes, up to three (only the highest of a degenerate set), allowing for a small change in their shape. All keep that one lattice. Each method's own would change its values. There is no dispersion term, spin–orbit coupling, temperature or zero-point expansion of the lattice.", "lab_check": "For modes of heavier atoms, r²SCAN passed a check against 45 measured lines in semiconductors, with none in an oxide. It found no mode for one. Its harmonic values of the rest were 2.0% off on average and 9% at worst, and its changes between defects in one host were 8% off, with the right sign in 269 of the 270 that were over 3%. HSE06 was about 2% off, and PBEsol and RPBE 3 to 4% too low. Over both H and heavier atoms, 45 isotope shifts were 4.6% off. Most of the measured lines were read in abstracts, reviews and tables, and no mode in a gap of the host's bands was among them.", "known_error": "In 95 defects in oxides, nitrides and other crystals with wide gaps, a cell of about twice this size changed local modes by 0.5% on average and 2.6% at most, but for one that relaxed otherwise. A 2×2×2 k-mesh changed those of about 120 defects by 0.2% on average and 3% at most. Harder PAW files at 950 eV changed 115 defects' modes by 0.5% on average and 7% at most. Moving every atom changed three defects' by at most 0.2%. A mode near a band's edge can count as local in one cell and not in another, and one can be missed if it's weakly localised, above all in a gap, or if it lies mostly on a displaced neighbour. Under 1,000 cm⁻¹ HSE06's values, which come from its forces, are now and then rough. ", "definitions": "A local mode here lies outside the perfect crystal's phonon bands (over 1% above their top, or in a gap and 2.5% clear of them), and has at least 30% of its kinetic energy on the light atoms and their neighbours. The defect's other atoms may have modes of their own, which are given apart, and only where they were calculated and lie over 2% above the bands. The point group is that of the atoms within about 3 Å of the defect, to 0.05 Å. Modes that it makes degenerate are given as one, at their mean, since the cell's shape and its k-points can split them, and can lower the point group too. Wavenumbers are harmonic unless they're called anharmonic, and are for each element's commonest isotope. Whether a mode shows in infrared absorption or Raman scattering isn't calculated. A light atom's force constants and own wavenumbers are with every other atom held, along its three principal axes, and aren't lines of a spectrum. Its quartiles are those of the wavenumbers among which its kinetic energy along that axis is shared once all atoms move. Inside the host's bands these are rough, since they rest mostly on the perfect crystal's force constants, and are no sharp lines. A small v is a vacancy.", "structure_in_r²SCAN": {"shape": "One O lies 0.87 Å from a 4-fold site of N, with 3 Al at 1.77 to 1.81 Å. One Si lies on a 4-fold site of Al, with 3 N at 1.83 to 1.87 Å. Those two atoms are 2.80 Å apart.", "point_group": "Cs", "atoms_Å": {"O#1": "0.000 0.000 0.000", "Si#2": "-2.222 1.275 1.124", "Al#3": "-0.582 0.338 -1.636", "Al#4": "0.911 1.240 0.949", "Al#5": "-0.626 -1.406 0.950", "N#6": "-2.341 1.351 2.944", "N#7": "-3.760 0.463 0.450", "N#8": "-2.269 3.018 0.457", "N#9": "-2.177 1.255 -2.073", "N#10": "-0.665 0.390 -4.623"}, "largest_force_left_eV/Å": 0.006}, "electrons_in_r²SCAN": {"net_spin_μB": 0, "least_gap_within_one_spin_at_the_k_point_eV": 2.91, "energies_of_other_net_spins_above_it_unrelaxed_eV": {"2 μB": 2.1}}, "top_of_the_host's_phonon_bands_in_r²SCAN": "898 cm⁻¹, from the force constants of a perfect cell of 160 sites. Those lack the long-range field of the longest longitudinal optical waves, which may lie higher, or in a gap. Without that field a gap among the optical bands can also close, and a mode in it then isn't listed.", "local_modes": [{"r²SCAN_wavenumber_cm⁻¹": 600, "degeneracy": 1, "lies": "in the gap between the host's phonon bands, from 577 to 623 cm⁻¹", "motion": "It's mostly a motion of other atoms, with under a tenth of its kinetic energy on O#1 and Si#2.", "shares_of_its_kinetic_energy": {"N#7": 0.32, "N#8": 0.26, "Si#2": 0.09}, "moves_for_a_longest_of_1": {"O#1": "-0.02 -0.05 -0.03", "Si#2": "0.19 0.32 0.04", "Al#3": "-0.03 -0.07 -0.02", "Al#4": "0.07 0.00 0.05", "N#6": "-0.05 0.04 -0.10", "N#7": "-0.64 -0.69 -0.33", "N#8": "-0.23 -0.83 0.27", "N#9": "0.11 0.14 -0.03", "N#10": "-0.04 -0.02 -0.14"}, "changes_of_bonds_with_those_moves": {"O#1–Al#4": 0.13, "Si#2–N#6": -0.14, "Si#2–N#7": 1.26, "Si#2–N#8": -1.15}, "isotopes_in_r²SCAN": [{"change": "³⁰Si in place of ²⁸Si at Si#2", "wavenumber_cm⁻¹": 598, "shift_cm⁻¹": -1.8}], "by_method_cm⁻¹": {"r²SCAN": 600, "HSE06": 606, "PBEsol": 601, "RPBE": 602}, "methods'_range_as_%_of_their_mean": 1.1}, {"r²SCAN_wavenumber_cm⁻¹": 593, "degeneracy": 1, "lies": "in the gap between the host's phonon bands, from 577 to 623 cm⁻¹", "motion": "It's mostly a motion of other atoms, with under a tenth of its kinetic energy on O#1 and Si#2.", "shares_of_its_kinetic_energy": {"N#6": 0.32, "N#9": 0.09, "Si#2": 0.08, "N#10": 0.07, "N#8": 0.06, "N#7": 0.04}, "moves_for_a_longest_of_1": {"O#1": "-0.06 0.01 0.03", "Si#2": "-0.03 0.06 -0.34", "Al#3": "-0.09 0.05 0.03", "Al#4": "-0.03 -0.06 -0.03", "Al#5": "0.01 0.06 -0.04", "N#6": "0.62 -0.36 0.70", "N#7": "-0.03 -0.03 0.37", "N#8": "-0.05 -0.16 0.39", "N#9": "-0.01 0.00 0.53", "N#10": "0.06 -0.01 0.47"}, "changes_of_bonds_with_those_moves": {"O#1–Al#5": -0.1, "Si#2–N#6": 0.97, "Si#2–N#7": -0.21, "Si#2–N#8": -0.46}, "isotopes_in_r²SCAN": [{"change": "³⁰Si in place of ²⁸Si at Si#2", "no_value": "It then mixes with other modes, or no longer counts as local."}, {"change": "¹⁵N in place of ¹⁴N at N#6", "no_value": "It then mixes with other modes, or no longer counts as local."}], "by_method_cm⁻¹": {"r²SCAN": 593, "HSE06": 593, "PBEsol": 588, "RPBE": 590}, "methods'_range_as_%_of_their_mean": 1.0}], "light_atoms_in_r²SCAN": [{"atom": "O#1", "neighbours_Å": {"Al#3": 1.769, "Al#4": 1.807, "Al#5": 1.808}, "principal_axes": [{"axis": "0.28 -0.15 0.95", "force_constant_eV/Å²": 25.9, "own_wavenumber_cm⁻¹": 663, "quartiles_cm⁻¹": [440, 730, 780]}, {"axis": "0.51 0.86 -0.01", "force_constant_eV/Å²": 22.5, "own_wavenumber_cm⁻¹": 618, "quartiles_cm⁻¹": [420, 650, 760]}, {"axis": "0.82 -0.48 -0.32", "force_constant_eV/Å²": 8.76, "own_wavenumber_cm⁻¹": 386, "quartiles_cm⁻¹": [280, 350, 410]}]}, {"atom": "Si#2", "neighbours_Å": {"N#6": 1.826, "N#7": 1.865, "N#8": 1.866}, "principal_axes": [{"axis": "0.67 -0.38 -0.64", "force_constant_eV/Å²": 21.2, "own_wavenumber_cm⁻¹": 454, "quartiles_cm⁻¹": [310, 420, 500]}, {"axis": "0.56 -0.32 0.77", "force_constant_eV/Å²": 18.4, "own_wavenumber_cm⁻¹": 423, "quartiles_cm⁻¹": [260, 340, 510]}, {"axis": "-0.49 -0.87 0.00", "force_constant_eV/Å²": 14.5, "own_wavenumber_cm⁻¹": 375, "quartiles_cm⁻¹": [130, 280, 470]}]}], "bonds_by_method_Å": {"mean from O#1 to Al#3, Al#4 and Al#5": {"r²SCAN": 1.795, "HSE06": 1.795, "PBEsol": 1.801, "RPBE": 1.803}, "mean from Si#2 to N#6, N#7 and N#8": {"r²SCAN": 1.852, "HSE06": 1.848, "PBEsol": 1.852, "RPBE": 1.854}}, "host_crystal": {"primitive_cell_Å": ["3.1071 0.0000 0.0000", "-1.5536 2.6908 0.0000", "0.0000 0.0000 4.9789"], "supercell_matrices": {"72 sites": [[-3, -1, -1], [3, 1, -1], [0, -3, 1]]}}, "run_times": ["r²SCAN relaxation, force constants and local modes, in VASP, in the small cell (72 atoms): 2,198 s on 16 vCPUs (Intel Xeon).", "HSE06 relaxation and displacements, in VASP, in the small cell (72 atoms): 874 s on 16 vCPUs (AMD EPYC).", "PBEsol relaxation and displacements, in VASP, in the small cell (72 atoms): 211 s on 16 vCPUs (AMD EPYC).", "RPBE relaxation and displacements, in VASP, in the small cell (72 atoms): 165 s on 16 vCPUs (AMD EPYC).", "r²SCAN single point at another spin, in VASP, in the small cell (72 atoms): 70 s on 16 vCPUs (AMD EPYC)."]}